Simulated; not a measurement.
{"material": "I4₁/amd YSi₂(103) on F-43m BP(110)", "family": "metals on semiconductors and insulators", "design": {"substrate": "BP", "film": "YSi2", "fit": 1}, "method": "One abrupt interface between two stoichiometric slabs in vacuum, at 0 K, with the film strained to the substrate. Indices are on the axes of each space group's standard setting. Each crystal was relaxed beforehand in r²SCAN+rVV10 in VASP. The learned potential PET-MAD ranked its faces and endings, and with D3 chose the arrangement, and but for magnetic metals and some other magnets set the film's thinning and inner displacements and each slab's far face, which DFT holds as they are. r²SCAN+rVV10 in our DFT code (PAW, 480 eV, dipole correction) relaxed up to 6 Å on each side of the interface, and the same atoms of each slab alone, for up to three pairs of endings. The values are those of the pair with the highest work of separation less the cost of its two cuts, which is the potential's less what the bare slabs gain in DFT. Band edges are those of the unstrained bulk crystals in HSE06, plus any spin–orbit shift from r²SCAN in VASP, lined up by the atoms' potentials in each slab's middle, and followed to the interface along any field there.", "check_against_measurements": {"summary": "The barriers were compared with published measurements on 249 pairs, whatever face was measured and with a pair's two barriers related by its measured gap, and were 0.45 eV off for electrons and 0.53 for holes (root mean square), with the largest misses on wide gaps. Their differences between two substrates under one metal beat predicting none, though for electrons only narrowly without the gaps of over 5 eV, but those between two metals on one substrate didn't: they were 0.44 eV off against 0.38, though 70% of those measured at 0.2 eV or more had the right sign. The works were compared with those of 62 pairs, mostly from liquid drops on ceramics or glass and then raised by 28% (the median by which the solid metals' calculated surface energies exceed their liquids' measured surface tensions), and were 0.76 J/m² too high on average, most of all on nitrides, SiC and diamond, and their differences were worse than predicting none (1.04 against 0.54 J/m²). The dipole is unchecked. Where two metals' barriers were calculated to differ by 0.65 eV or more, the measured difference was typically a third of that, so a ranking of metals is the calculation's, and may not hold in real contacts. The 25 electron barriers that were calculated at 0.6 eV or less, with 1.5 eV or more for holes, were 0.5 eV too low on average. About a fifth of the library was added after this comparison: most of its magnets, ordered alloys and semimetals, every crystal of over 24 atoms, and those with Pr, Nd or a noble gas. Eleven electron barriers with those metals, seven of them Cr's, were then 0.77 eV off, or 0.43 without Cr on BN, which was 2.2 eV too low. Three more were stopped unfinished.", "properties": {"electron barrier": {"bar": "missed, with an error in a change of substrate of 0.63 eV, against a bar of 0.40 and 1.31 for predicting no change", "least_change_taken_as_resolved": "0.65 eV"}, "hole barrier": {"bar": "missed, with an error in a change of substrate of 0.80 eV, against a bar of 0.40 and 1.71 for predicting no change", "least_change_taken_as_resolved": "0.8 eV"}}, "failed": {"a barrier's change between two metals on one substrate": "an error of 0.44 eV, against a bar of 0.40 and 0.38 for predicting no change", "work of separation": "an error in a change of 1.04 J/m², against a bar of 0.45 and 0.54 for predicting no change"}}, "known_limit": "Against measurements of liquid metals on crystals with a gap, this method's works of separation did worse than predicting no change. They are those of ideal, clean faces, and can be many times the measured ones, above all on diamond, SiC and nitrides. Our DFT code often warns that a k-mesh, which is shifted off Γ, lacks the crystal's symmetry. For 107 bulk crystals with that warning, the HSE06 gaps were within 0.1 eV of VASP's. Its effect on the slabs is untested.", "warnings": ["Nothing tests how far the two crystals would react in time, or whether this interface could be grown. Other faces, endings or oxygen contents can give very different values."], "caution": "Some of these results are doubtful; see the notes after them.", "substrate": {"formula": "BP", "space_group": "F-43m", "lattice_lengths_A": [4.527, 4.527, 4.527], "face": "(110)", "cells_in_the_ending": 1, "outer_planes_before_relaxing": "BP, BP at 1.6 Å", "on_the_relaxed_bare_face": "each element's outermost atom lies at a depth of 0.0 Å for P and 0.5 Å for B", "hse06_gap_eV": 1.95, "r2scan_rvv10_gap_without_spin_orbit_coupling_eV": 1.38, "spin_orbit_coupling_included": false, "bare_ionisation_energy_eV": 6.09, "bare_electron_affinity_eV": 4.14}, "film": {"formula": "YSi2", "space_group": "I4_1/amd", "lattice_lengths_A": [3.953, 3.953, 14.593], "face": "(103)", "cells_in_the_ending": 1, "outer_planes_before_relaxing": "Si, YSi at 0.8 Å, YSi at 1.6 Å, Si at 2.3 Å", "on_the_relaxed_bare_face": "each element's outermost atom lies at a depth of 0.0 Å for Si and 0.8 Å for Y", "note": "The lattice lengths are the unstrained crystal's, and the bare levels the strained film's.", "bare_work_function_eV": 4.31}, "fit": "2 cells of YSi₂(103) on 5 of BP(110), with [010] along [1-11], in 72.5 Å² and 188 atoms; the film is strained by +2.3% and −4.7% in the plane and +1.7% along its normal", "values": {"electron_barrier_eV": 1.41, "hole_barrier_eV": 0.54, "work_of_separation_J_per_m2": 1.6, "shortest_distance_across_A": 1.97, "interface_dipole_eV": -1.23}, "standard_errors": {}, "definitions": {"electron_barrier_eV": "The substrate's conduction edge less the Fermi level.", "hole_barrier_eV": "The Fermi level less the substrate's valence edge.", "work_of_separation_J_per_m2": "The energy to part the interface into two relaxed slabs, with the film still strained.", "shortest_distance_across_A": "The shortest distance between an atom of the substrate and one of the film.", "interface_dipole_eV": "How far joining raises the film's levels against the substrate's, from where a common vacuum level puts them."}, "search": ["the learned potential PET-MAD, with D3's dispersion, relaxed 32 placings, and has a work of separation of 1.68 J/m² for this one", "BP ends, before relaxing and in one cell of its face, in BP, BP at 1.6 Å", "YSi₂ ends, before relaxing and in one cell of its face, in Si, YSi at 0.8 Å, YSi at 1.6 Å, Si at 2.3 Å"], "other_endings": [], "bonding": "shortest distance across 1.97 Å (Si–B, the film's atom first); contacts within 1.17 times their covalent radii and 0.7 Å of both atoms' shortest: Si–B 5.5 per nm² at 1.97–2.17 Å, Si–P 2.8 per nm² at 2.30–2.38 Å, Y–B 2.8 per nm² at 2.71–2.76 Å, Y–P 5.5 per nm² at 2.72–3.22 Å", "structure": {"cell_A": [[-6.402, 4.527, 0.0], [-3.201, -9.054, 0.0], [0.0, 0.0, 48.0]], "symbols": "B P B P B P B P B P B P B P B P B P B P B P B P B P B P B P B P B P B P B P B P B P B P B P B P B P B P B P B P B P B P B P B P B P B P B P B P B P B P B P B P B P B P B P B P B P B P B P B P B P B P B P B P B P B P B P B P B P B P B P B P B P B P B P B P B P B P B P B P B P B P Si Si Y Y Si Si Si Si Y Y Si Si Si Si Y Y Si Si Si Si Y Y Si Si Si Si Y Y Si Si Si Si Y Y Si Si Si Si Y Y Si Si Si Si Y Y Si Si", "substrate_atoms": 140, "positions_from_the_learned_potential_A": [[-4.8, -2.5, 7.5], [-6.4, -3.44, 7.03], [-6.4, -4.52, 8.74], [-4.8, -1.1, 8.77], [-4.8, -2.26, 10.38], [-6.4, -3.4, 10.36], [-6.4, -4.53, 11.97], [-4.8, -1.13, 11.97], [-4.8, -2.26, 13.57], [-6.4, -3.4, 13.57], [-6.4, -4.53, 15.17], [-4.8, -1.13, 15.17], [-4.8, -2.26, 16.77], [-6.4, -3.4, 16.77], [-6.4, -4.53, 18.37], [-4.8, -1.13, 18.37], [-4.8, -2.26, 19.97], [-6.4, -3.4, 19.97], [-6.4, -4.53, 21.57], [-4.8, -1.13, 21.57], [-4.8, -2.27, 23.17], [-6.4, -3.39, 23.17], [-6.41, -4.54, 24.75], [-4.79, -1.14, 24.78], [-4.8, -2.31, 26.37], [-6.4, -3.4, 26.34], [-6.49, -4.48, 27.93], [-4.78, -1.19, 27.98], [-4.8, 2.03, 7.5], [-6.4, 1.09, 7.03], [-6.4, 0.0, 8.74], [-8.0, -5.63, 8.77], [-4.8, 2.26, 10.38], [-6.4, 1.13, 10.36], [-6.4, 0.0, 11.97], [-4.8, 3.4, 11.97], [-4.8, 2.26, 13.57], [-6.4, 1.13, 13.57], [-6.4, 0.0, 15.17], [-8.0, -5.66, 15.17], [-4.8, 2.26, 16.77], [-6.4, 1.13, 16.77], [-6.4, 0.0, 18.37], [-4.8, 3.4, 18.37], [-4.8, 2.26, 19.97], [-6.4, 1.13, 19.97], [-6.4, 0.0, 21.57], [-8.0, -5.66, 21.57], [-4.81, 2.26, 23.17], [-6.4, 1.13, 23.18], [-6.4, -0.01, 24.78], [-4.81, 3.4, 24.76], [-4.81, 2.26, 26.34], [-6.39, 1.14, 26.38], [-6.31, 0.02, 27.97], [-4.85, 3.43, 27.89], [-1.6, -2.5, 7.5], [-3.2, -3.44, 7.03], [-3.2, -4.52, 8.74], [-1.6, -1.1, 8.77], [-1.6, -2.26, 10.38], [-3.2, -3.4, 10.36], [-3.2, -4.53, 11.97], [-1.6, -1.13, 11.97], [-1.6, -2.26, 13.57], [-3.2, -3.4, 13.57], [-3.2, -4.53, 15.17], [-1.6, -1.13, 15.17], [-1.6, -2.26, 16.77], [-3.2, -3.4, 16.77], [-3.2, -4.53, 18.37], [-1.6, -1.13, 18.37], [-1.6, -2.26, 19.97], [-3.2, -3.4, 19.97], [-3.2, -4.53, 21.57], [-1.6, -1.13, 21.57], [-1.6, -2.27, 23.18], [-3.2, -3.4, 23.17], [-3.2, -4.54, 24.76], [-1.6, -1.13, 24.78], [-1.6, -2.31, 26.38], [-3.19, -3.44, 26.38], [-3.22, -4.62, 27.96], [-1.59, -1.06, 27.9], [-4.8, -7.02, 7.5], [-3.2, 1.09, 7.03], [-3.2, 0.0, 8.74], [-4.8, -5.63, 8.77], [-4.8, -6.79, 10.38], [-3.2, 1.13, 10.36], [-3.2, 0.0, 11.97], [-4.8, -5.66, 11.97], [-4.8, -6.79, 13.57], [-3.2, 1.13, 13.57], [-3.2, 0.0, 15.17], [-4.8, -5.66, 15.17], [-4.8, -6.79, 16.77], [-3.2, 1.13, 16.77], [-3.2, 0.0, 18.37], [-4.8, -5.66, 18.37], [-4.8, -6.79, 19.97], [-3.2, 1.13, 19.97], [-3.2, 0.0, 21.57], [-4.8, -5.66, 21.57], [-4.8, -6.79, 23.17], [-3.2, 1.13, 23.17], [-3.2, 0.0, 24.76], [-4.81, -5.66, 24.77], [-4.84, -6.77, 26.38], [-3.22, 1.15, 26.35], [-3.22, -0.03, 27.85], [-4.86, -5.69, 28.07], [-8.0, -2.5, 7.5], [-3.2, -7.97, 7.03], [-3.2, -9.05, 8.74], [-8.0, -1.1, 8.77], [-8.0, -2.26, 10.38], [-3.2, -7.93, 10.36], [0.0, 0.0, 11.97], [-8.0, -1.13, 11.97], [-8.0, -2.26, 13.57], [-3.2, -7.92, 13.57], [0.0, 0.0, 15.17], [-8.0, -1.13, 15.17], [-8.0, -2.26, 16.77], [-3.2, -7.92, 16.77], [0.0, 0.0, 18.37], [-8.0, -1.13, 18.37], [-8.0, -2.26, 19.97], [-3.2, -7.92, 19.97], [0.0, 0.0, 21.57], [-8.0, -1.13, 21.57], [-8.0, -2.27, 23.16], [-3.21, -7.92, 23.17], [-3.21, -9.04, 24.78], [-8.0, -1.13, 24.75], [-7.98, -2.25, 26.34], [-3.22, -7.89, 26.41], [-3.21, -9.05, 27.94], [-7.92, -1.16, 27.98], [-5.36, -2.63, 40.97], [-4.16, 2.89, 40.48], [-2.63, -2.02, 40.14], [-4.69, -5.32, 39.49], [-3.05, 1.03, 39.53], [-5.13, -2.33, 38.71], [-3.96, -0.43, 37.93], [-5.99, -3.86, 37.18], [-4.38, 2.56, 37.18], [-3.28, -3.12, 36.35], [-4.89, -5.74, 36.37], [-3.68, -0.15, 35.66], [-2.6, 1.77, 34.87], [-4.61, -1.67, 34.13], [-6.24, -4.36, 34.03], [-1.89, -0.94, 33.39], [-3.53, -3.59, 33.29], [-5.59, -7.1, 32.55], [-4.36, -4.96, 31.55], [-3.27, 0.58, 29.79], [-4.88, -1.82, 31.12], [-6.93, -5.6, 30.37], [-2.12, -1.67, 30.05], [-3.59, -3.58, 29.6], [-2.16, -4.89, 40.97], [-0.95, 0.63, 40.48], [-5.83, 0.25, 40.14], [-7.89, -3.06, 39.49], [-6.25, 3.29, 39.53], [-1.93, -4.59, 38.71], [-7.17, 1.83, 37.93], [-2.79, -6.12, 37.18], [-1.18, 0.3, 37.18], [-6.48, -0.86, 36.35], [-8.1, -3.48, 36.37], [-6.88, 2.11, 35.66], [-5.8, 4.03, 34.87], [-1.44, -3.99, 34.2], [-3.07, -6.58, 34.09], [-5.12, 1.33, 33.44], [-6.76, -1.42, 33.37], [-8.78, -4.71, 32.52], [-7.58, -2.88, 31.6], [-6.47, 2.67, 31.13], [-7.92, 0.12, 31.33], [-3.74, -7.62, 30.23], [-5.6, 0.83, 29.84], [-6.98, -2.83, 29.32]], "relaxed_positions_A": [[-4.8, -2.5, 7.5], [-6.4, -3.44, 7.03], [-6.4, -4.52, 8.74], [-4.8, -1.1, 8.77], [-4.8, -2.26, 10.38], [-6.4, -3.4, 10.36], [-6.4, -4.53, 11.97], [-4.8, -1.13, 11.97], [-4.8, -2.26, 13.57], [-6.4, -3.4, 13.57], [-6.4, -4.53, 15.17], [-4.8, -1.13, 15.17], [-4.8, -2.26, 16.77], [-6.4, -3.4, 16.77], [-6.4, -4.53, 18.37], [-4.8, -1.13, 18.37], [-4.8, -2.26, 19.97], [-6.4, -3.4, 19.97], [-6.4, -4.53, 21.57], [-4.8, -1.13, 21.57], [-4.8, -2.27, 23.18], [-6.4, -3.39, 23.17], [-6.41, -4.54, 24.76], [-4.79, -1.15, 24.79], [-4.8, -2.31, 26.38], [-6.41, -3.4, 26.34], [-6.47, -4.47, 27.95], [-4.77, -1.21, 28.0], [-4.8, 2.03, 7.5], [-6.4, 1.09, 7.03], [-6.4, 0.0, 8.74], [-8.0, -5.63, 8.77], [-4.8, 2.26, 10.38], [-6.4, 1.13, 10.36], [-6.4, 0.0, 11.97], [-4.8, 3.4, 11.97], [-4.8, 2.26, 13.57], [-6.4, 1.13, 13.57], [-6.4, 0.0, 15.17], [-8.0, -5.66, 15.17], [-4.8, 2.26, 16.77], [-6.4, 1.13, 16.77], [-6.4, 0.0, 18.37], [-4.8, 3.4, 18.37], [-4.8, 2.26, 19.97], [-6.4, 1.13, 19.97], [-6.4, 0.0, 21.57], [-8.0, -5.66, 21.57], [-4.8, 2.26, 23.17], [-6.4, 1.13, 23.18], [-6.39, -0.01, 24.79], [-4.81, 3.4, 24.76], [-4.81, 2.27, 26.35], [-6.38, 1.13, 26.4], [-6.31, 0.03, 28.02], [-4.86, 3.44, 27.9], [-1.6, -2.5, 7.5], [-3.2, -3.44, 7.03], [-3.2, -4.52, 8.74], [-1.6, -1.1, 8.77], [-1.6, -2.26, 10.38], [-3.2, -3.4, 10.36], [-3.2, -4.53, 11.97], [-1.6, -1.13, 11.97], [-1.6, -2.26, 13.57], [-3.2, -3.4, 13.57], [-3.2, -4.53, 15.17], [-1.6, -1.13, 15.17], [-1.6, -2.26, 16.77], [-3.2, -3.4, 16.77], [-3.2, -4.53, 18.37], [-1.6, -1.13, 18.37], [-1.6, -2.26, 19.97], [-3.2, -3.4, 19.97], [-3.2, -4.53, 21.57], [-1.6, -1.13, 21.57], [-1.6, -2.26, 23.18], [-3.2, -3.39, 23.18], [-3.2, -4.54, 24.77], [-1.6, -1.13, 24.8], [-1.59, -2.31, 26.39], [-3.19, -3.45, 26.38], [-3.21, -4.62, 27.97], [-1.6, -1.06, 27.9], [-4.8, -7.02, 7.5], [-3.2, 1.09, 7.03], [-3.2, 0.0, 8.74], [-4.8, -5.63, 8.77], [-4.8, -6.79, 10.38], [-3.2, 1.13, 10.36], [-3.2, 0.0, 11.97], [-4.8, -5.66, 11.97], [-4.8, -6.79, 13.57], [-3.2, 1.13, 13.57], [-3.2, 0.0, 15.17], [-4.8, -5.66, 15.17], [-4.8, -6.79, 16.77], [-3.2, 1.13, 16.77], [-3.2, 0.0, 18.37], [-4.8, -5.66, 18.37], [-4.8, -6.79, 19.97], [-3.2, 1.13, 19.97], [-3.2, 0.0, 21.57], [-4.8, -5.66, 21.57], [-4.8, -6.79, 23.17], [-3.2, 1.13, 23.17], [-3.2, -0.0, 24.77], [-4.81, -5.66, 24.78], [-4.84, -6.77, 26.39], [-3.22, 1.15, 26.35], [-3.22, -0.04, 27.87], [-4.86, -5.69, 28.05], [-8.0, -2.5, 7.5], [-3.2, -7.97, 7.03], [-3.2, -9.05, 8.74], [-8.0, -1.1, 8.77], [-8.0, -2.26, 10.38], [-3.2, -7.93, 10.36], [0.0, 0.0, 11.97], [-8.0, -1.13, 11.97], [-8.0, -2.26, 13.57], [-3.2, -7.92, 13.57], [0.0, 0.0, 15.17], [-8.0, -1.13, 15.17], [-8.0, -2.26, 16.77], [-3.2, -7.92, 16.77], [0.0, 0.0, 18.37], [-8.0, -1.13, 18.37], [-8.0, -2.26, 19.97], [-3.2, -7.92, 19.97], [0.0, 0.0, 21.57], [-8.0, -1.13, 21.57], [-8.0, -2.27, 23.17], [-3.21, -7.92, 23.18], [-3.2, -9.03, 24.79], [-8.0, -1.13, 24.76], [-7.98, -2.25, 26.36], [-3.22, -7.88, 26.41], [-3.21, -9.02, 27.96], [-7.9, -1.14, 28.0], [-5.38, -2.65, 41.04], [-4.18, 2.86, 40.54], [-2.66, -2.04, 40.2], [-4.72, -5.35, 39.56], [-3.08, 1.0, 39.6], [-5.16, -2.36, 38.77], [-3.99, -0.45, 37.99], [-6.02, -3.88, 37.25], [-4.41, 2.54, 37.25], [-3.31, -3.15, 36.41], [-4.92, -5.77, 36.43], [-3.71, -0.18, 35.72], [-2.63, 1.74, 34.94], [-4.63, -1.7, 34.19], [-6.27, -4.37, 34.09], [-1.92, -0.97, 33.47], [-3.54, -3.61, 33.3], [-5.6, -7.07, 32.61], [-4.36, -4.91, 31.49], [-3.23, 0.63, 29.78], [-4.86, -1.82, 31.16], [-6.94, -5.59, 30.37], [-2.09, -1.62, 30.07], [-3.53, -3.52, 29.58], [-2.18, -4.91, 41.04], [-0.98, 0.6, 40.54], [-5.86, 0.22, 40.2], [-7.92, -3.08, 39.56], [-6.28, 3.26, 39.6], [-1.96, -4.62, 38.77], [-7.19, 1.81, 37.99], [-2.82, -6.14, 37.25], [-1.21, 0.28, 37.25], [-6.51, -0.88, 36.41], [-8.12, -3.51, 36.43], [-6.91, 2.09, 35.72], [-5.83, 4.01, 34.94], [-1.44, -4.02, 34.23], [-3.1, -6.58, 34.17], [-5.12, 1.31, 33.51], [-6.78, -1.45, 33.39], [-8.81, -4.67, 32.56], [-7.58, -2.85, 31.59], [-6.44, 2.7, 31.15], [-7.92, 0.16, 31.36], [-3.73, -7.51, 30.21], [-5.56, 0.83, 29.88], [-6.95, -2.87, 29.33]], "largest_force_eV_per_A": 0.048}, "notes_on_the_results": {"warnings": ["Alone, the slab of BP has states deep in its gap, as a face that isn't fully reconstructed does. Its bare levels, the dipole and the work may therefore be far from a real surface's, and so may the line-up where the crystals hardly bond.", "The joined cell has rearranged, moving an atom of Si in YSi₂ by 1.7 Å, and another search could end elsewhere."]}, "run_times": ["structure search with the learned potential PET-MAD and D3 (188 atoms): 580 s on 16 vCPUs (AMD EPYC).", "r²SCAN+rVV10 potentials and edges of a bulk crystal in our DFT code (2 atoms): 6 s on 16 vCPUs (Intel Xeon).", "HSE06 band edges of a bulk crystal in our DFT code (2 atoms): 7 s on 16 vCPUs (Intel Xeon).", "r²SCAN+rVV10 relaxation of a slab in our DFT code, 3 runs (48 to 188 atoms): 67 to 253 s each on 16 vCPUs (Intel Xeon).", "r²SCAN+rVV10 single point of a slab in our DFT code, 3 runs (48 to 188 atoms): 25 to 264 s each on 16 vCPUs (Intel Xeon)."]}